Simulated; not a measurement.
{"property": "how strain changes a point defect's energies", "host": "germanium", "formula": "Ge", "defect": "Cr on a site of Ge", "symbol": "Cr_Ge", "method": "Plane-wave PAW DFT, in a supercell of 256 sites with one k-point away from Γ, Gaussian smearing of 0.01 eV and no symmetry, at 0 K and without vibrations, dispersion or spin–orbit coupling. Each charge starts from its own lowest site, structure and spin, which a search of many sites, rebonded shapes and random moves had found in r²SCAN and HSE06, without strain. HSE06 relaxed the atoms to 0.005 eV/Å without strain, and to 0.01 at each strain of the series. DD-r²SCAN and r²SCAN each moved the atoms again, without strain. Each method has its own lattice and elastic constants, and its cutoff's middle is 390 eV in HSE06, 570 eV in DD-r²SCAN and 570 eV in r²SCAN. DD-r²SCAN is a dielectric-dependent global hybrid on r²SCAN, whose 5.8% of exact exchange is the inverse of r²SCAN's optical permittivity. Each relaxed cell was searched for lower electronic states, with an open shell's net spin held. A strained one starts from the unstrained structure and magnetic order, so another form may come lower under strain. Dipoles come from the stress less the perfect supercell's, averaged over the defect's own symmetry. Charged formation energies have Kumagai and Oba's correction, with r²SCAN's static permittivity and its slope in the strain. Their dipoles take the band edge's own slope, in place of the program's estimated offset.", "known_error": "Against measurements, and as a share of their mean size, HSE06 missed the volumes of 12 dopants in Si, Ge, GaAs and diamond by 20% on average, the pressure shifts of 16 levels in Si, Ge, GaAs and InP by 19%, and the traceless dipoles of 6 defects in Si and diamond by 26%, with every clear sign right. Most of those levels' shifts are largely the band's own. No other host was checked, and so no oxide or nitride.", "definitions": "Strain and stress are positive in tension. The conventional cell's a lies along x and its b in the plane of x and y, and tensors are listed as xx, yy, zz, yz, xz and xy. The elastic dipole is minus the formation energy's slope in the strain, with the atoms' chemical potentials fixed. The relaxation volume is that energy's slope in the pressure, where 1 Å³ is 6.24 meV/GPa. It's the crystal's change of volume at a fixed number of sites. An atom's listed neighbours are only its nearest, and may leave out bonds that are over about a tenth longer. A charged defect's values depend on where its electrons go, and have the Fermi level tied to the valence band's top unless they name the conduction band. Where a strain splits either edge, dipoles and slopes take its mean, while the series takes the highest valence state and the lowest conduction one. Germanium's gap and conduction edge are taken at L, as in the real crystal, though a method can put Γ lower. Under biaxial strain the crystal is a film on the named plane with a free face, and under uniaxial stress a bar along the named direction with free sides, both by linear elasticity. Slopes are for the printed orientation under each equivalent plane or direction. The series takes at each sign the one that lowers the energy most, as if the defect could turn. Each charge is oriented and turned by itself, so the difference of two charges' printed slopes needn't be a level's.", "notes": ["In this host relaxation volumes, and the slopes that follow from them, depend on the supercell's size. In r²SCAN a larger supercell changed 9 of 13 tested states' relaxation volumes in this host by 12 to 36%.", "In HSE06 the program doubted the state or energy of the charge -2 (changed_orbitals)."], "host_crystal": {"space_group": "Fd-3m", "a_b_c_Å": {"HSE06": [5.686, 5.686, 5.686], "DD-r²SCAN": [5.667, 5.667, 5.667], "r²SCAN": [5.676, 5.676, 5.676]}, "volume_per_atom_Å3": {"HSE06": 22.98, "DD-r²SCAN": 22.75, "r²SCAN": 22.86}, "bulk_modulus_GPa": {"HSE06": 72, "DD-r²SCAN": 74, "r²SCAN": 72}, "elastic_constants_in_HSE06_GPa": {"C11": 128, "C12": 44, "C44": 68}, "band_gap_eV": {"HSE06": 0.74, "DD-r²SCAN": 0.67, "r²SCAN": 0.43}, "gap_under_pressure_meV_per_GPa": {"HSE06": 50.6, "DD-r²SCAN": 48.4, "r²SCAN": 46.5}, "dipole_to_add_per_unit_charge_for_the_conduction_band_in_HSE06_eV": [3.7, 3.7, 3.7, 0.0, 0.0, 0.0]}, "states": [{"charge": 0, "net_spin_μB": 2, "structure_in_HSE06": {"point_group_within_0.04_Å": "-43m", "in_words": "One Cr has 4 Ge at 2.49 Å, and lies on a site of Ge, which in the perfect crystal has 4 neighbours at a mean 2.46 Å. The largest moments, in μB, are 3.40 on Cr, -0.13 on Ge, -0.13 on Ge and -0.13 on Ge.", "nearest_atoms_Å": ["Cr 0.00 0.00 0.00", "Ge 1.44 -1.44 -1.44", "Ge -1.44 1.44 -1.44", "Ge -1.44 -1.44 1.44", "Ge 1.44 1.44 1.44"]}, "Bader_charges_and_volumes_in_HSE06": "Cr +0.71 e and 16.9 Å³", "elastic_dipole_eV": {"HSE06": [1.7, 1.7, 1.7, 0.0, 0.0, 0.0], "DD-r²SCAN": [1.3, 1.3, 1.3, 0.0, 0.0, 0.0], "r²SCAN": [0.9, 0.9, 0.9, 0.0, 0.0, 0.0]}, "relaxation_volume_Å3": {"HSE06": 3.8, "DD-r²SCAN": 2.7, "r²SCAN": 2.0}, "slopes_of_the_formation_energy": {"meV_per_%_of_biaxial_strain": {"(0 0 1), (0 1 0), (1 0 0)": {"HSE06": -22, "DD-r²SCAN": -16, "r²SCAN": -12}}, "meV_per_%_of_strain_under_uniaxial_stress": {"[1 1 0], [1 -1 0], [1 0 -1], [0 1 1], [1 0 1], [0 1 -1]": {"HSE06": -11, "DD-r²SCAN": -8, "r²SCAN": -6}}}}, {"charge": -1, "net_spin_μB": 3, "structure_in_HSE06": {"point_group_within_0.04_Å": "mm2", "in_words": "One Cr has 4 Ge at 2.45 to 2.49 Å, and lies 0.16 Å from a site of Ge, which in the perfect crystal has 4 neighbours at a mean 2.46 Å. The largest moments, in μB, are 3.49 on Cr.", "nearest_atoms_Å": ["Cr 0.00 0.00 0.00", "Ge 1.52 -1.19 -1.51", "Ge -1.52 -1.19 1.52", "Ge -1.38 1.55 -1.38", "Ge 1.38 1.54 1.38"]}, "Bader_charges_and_volumes_in_HSE06": "Cr +0.75 e and 16.5 Å³", "elastic_dipole_eV": {"HSE06": [3.2, -0.5, 3.2, 0.0, -4.6, 0.0], "DD-r²SCAN": [2.8, -0.7, 2.8, 0.0, -4.4, 0.0], "r²SCAN": [2.5, -0.9, 2.5, 0.0, -4.2, 0.0]}, "relaxation_volume_Å3": {"HSE06": 4.3, "DD-r²SCAN": 3.6, "r²SCAN": 3.0}, "relaxation_volume_with_the_Fermi_level_at_the_conduction_band_Å3": {"HSE06": -3.8, "DD-r²SCAN": -4.2, "r²SCAN": -4.4}, "slopes_of_the_formation_energy": {"meV_per_%_of_biaxial_strain": {"(0 0 1), (1 0 0)": {"HSE06": -5, "DD-r²SCAN": -1, "r²SCAN": 1}, "(0 1 0)": {"HSE06": -67, "DD-r²SCAN": -62, "r²SCAN": -56}}, "meV_per_%_of_strain_under_uniaxial_stress": {"[1 1 0], [1 -1 0], [0 1 1], [0 1 -1]": {"HSE06": -2, "DD-r²SCAN": -1, "r²SCAN": 1}, "[1 0 -1]": {"HSE06": -80, "DD-r²SCAN": -76, "r²SCAN": -71}, "[1 0 1]": {"HSE06": 14, "DD-r²SCAN": 15, "r²SCAN": 16}}}}, {"charge": -2, "net_spin_μB": 4, "structure_in_HSE06": {"point_group_within_0.04_Å": "-42m", "in_words": "One Cr has 4 Ge at 2.46 Å, and lies on a site of Ge, which in the perfect crystal has 4 neighbours at a mean 2.46 Å. The largest moments, in μB, are 3.71 on Cr.", "nearest_atoms_Å": ["Cr 0.00 0.00 0.00", "Ge 1.46 -1.46 -1.33", "Ge -1.46 1.46 -1.33", "Ge -1.46 -1.46 1.33", "Ge 1.46 1.46 1.33"]}, "Bader_charges_and_volumes_in_HSE06": "Cr +0.71 e and 16.7 Å³", "elastic_dipole_eV": {"HSE06": [5.9, 5.9, -0.6, 0.0, 0.0, 0.0], "DD-r²SCAN": [5.5, 5.5, -0.8, 0.0, 0.0, 0.0], "r²SCAN": [5.2, 5.2, -0.6, 0.0, 0.0, 0.0]}, "relaxation_volume_Å3": {"HSE06": 8.2, "DD-r²SCAN": 7.4, "r²SCAN": 7.3}, "relaxation_volume_with_the_Fermi_level_at_the_conduction_band_Å3": {"HSE06": -8.0, "DD-r²SCAN": -8.1, "r²SCAN": -7.6}, "slopes_of_the_formation_energy": {"meV_per_%_of_biaxial_strain": {"(0 0 1)": {"HSE06": -122, "DD-r²SCAN": -116, "r²SCAN": -108}, "(0 1 0), (1 0 0)": {"HSE06": -12, "DD-r²SCAN": -9, "r²SCAN": -10}}, "meV_per_%_of_strain_under_uniaxial_stress": {"[1 1 0], [1 -1 0]": {"HSE06": -60, "DD-r²SCAN": -57, "r²SCAN": -53}, "[1 0 -1], [0 1 1], [1 0 1], [0 1 -1]": {"HSE06": -6, "DD-r²SCAN": -4, "r²SCAN": -5}}}}], "levels": [{"transition": "(0/-1)", "above_the_valence_band_eV": {"HSE06": 0.39, "DD-r²SCAN": 0.42, "r²SCAN": 0.36}, "growth_of_its_distance_from_the_valence_band_meV_per_GPa": {"HSE06": 3, "DD-r²SCAN": 5, "r²SCAN": 7}, "growth_of_its_distance_from_the_conduction_band_meV_per_GPa": {"HSE06": 47, "DD-r²SCAN": 43, "r²SCAN": 40}}, {"transition": "(-1/-2)", "notes": ["In HSE06, DD-r²SCAN and r²SCAN it lies outside the gap."], "above_the_valence_band_eV": {"HSE06": 0.75, "DD-r²SCAN": 0.78, "r²SCAN": 0.68}, "growth_of_its_distance_from_the_valence_band_meV_per_GPa": {"HSE06": 25, "DD-r²SCAN": 24, "r²SCAN": 27}, "growth_of_its_distance_from_the_conduction_band_meV_per_GPa": {"HSE06": 26, "DD-r²SCAN": 24, "r²SCAN": 20}}], "agreement_of_the_methods": "Each of the defect's volumes and slopes has 3 methods. Of the 17 that aren't close to zero, they agree on every sign, and their range is a median 16% of the largest size. They agree on the order of the charges' volumes.", "series_in_HSE06": {"hydrostatic_pressure": {"volume_change_%": [-1.5, 0.0, 1.5], "pressure_GPa": [1.13, 0.0, -1.04], "band_gap_eV": [0.796, 0.74, 0.686], "charge_0": {"change_in_formation_energy_meV": [25, 0, -26], "mean_distance_from_Cr_to_its_4_nearest_Ge_Å": [2.472, 2.487, 2.502]}, "charge_-1": {"change_in_formation_energy_meV": [28, 0, -30], "mean_distance_from_Cr_to_its_4_nearest_Ge_Å": [2.456, 2.469, 2.483]}, "charge_-2": {"change_in_formation_energy_meV": [54, 0, -56], "mean_distance_from_Cr_to_its_4_nearest_Ge_Å": [2.446, 2.459, 2.471]}, "(0/-1)_above_the_valence_band_eV": [0.391, 0.388, 0.384], "(-1/-2)_above_the_valence_band_eV": [0.773, 0.747, 0.721], "notes": ["At 0 and +1.5%, (-1/-2) lies in the conduction band, so the charge -2 isn't stable in the gap there, though the supercell holds it."]}, "biaxial_strain_on_(0 0 1)_unless_another_is_named": {"strain_%": [-2.0, -1.0, 0.0, 1.0, 2.0], "stress_GPa": [-3.05, -1.47, 0.0, 1.36, 2.62], "volume_change_per_unit_strain": 1.3, "band_gap_eV": [0.715, 0.735, 0.74, 0.598, 0.45], "rise_of_the_valence_top_beyond_its_mean_slope_meV": [101, 48, 0, 91, 179], "what_spin–orbit_coupling_would_add_to_that_rise_meV": [1, 0, 0, -35, -54], "charge_0": {"change_in_formation_energy_meV": [16, 15, 0, -29, -70], "mean_distance_from_Cr_to_its_4_nearest_Ge_Å": [2.462, 2.474, 2.487, 2.5, 2.513]}, "charge_-1": {"plane": ["(0 0 1)", "(0 0 1)", null, "(0 1 0)", "(0 1 0)"], "change_in_formation_energy_meV": [-221, -93, 0, -161, -326], "mean_distance_from_Cr_to_its_4_nearest_Ge_Å": [2.446, 2.458, 2.469, 2.481, 2.493]}, "charge_-2": {"plane": ["(0 1 0)", "(0 1 0)", null, "(0 0 1)", "(0 0 1)"], "change_in_formation_energy_meV": [-213, -93, 0, -306, -612], "mean_distance_from_Cr_to_its_4_nearest_Ge_Å": [2.437, 2.447, 2.459, 2.469, 2.48]}, "(0/-1)_above_the_valence_band_eV": [0.151, 0.28, 0.388, 0.256, 0.131], "(-1/-2)_above_the_valence_band_eV": [0.755, 0.746, 0.747, 0.602, 0.461], "notes": ["At -2%, -1%, 0, +1% and +2%, (-1/-2) lies in the conduction band, so the charge -2 isn't stable in the gap there, though the supercell holds it."]}, "uniaxial_stress_along_[1 1 0]_unless_another_is_named": {"strain_%": [-1.0, 0.0, 1.0], "stress_GPa": [-1.42, 0.0, 1.35], "volume_change_per_unit_strain": 0.64, "band_gap_eV": [0.639, 0.74, 0.616], "rise_of_the_valence_top_beyond_its_mean_slope_meV": [68, 0, 44], "what_spin–orbit_coupling_would_add_to_that_rise_meV": [-27, 0, -12], "charge_0": {"change_in_formation_energy_meV": [7, 0, -14], "mean_distance_from_Cr_to_its_4_nearest_Ge_Å": [2.481, 2.487, 2.493]}, "charge_-1": {"direction": ["[1 0 1]", null, "[1 0 -1]"], "change_in_formation_energy_meV": [-87, 0, -124], "mean_distance_from_Cr_to_its_4_nearest_Ge_Å": [2.464, 2.469, 2.475]}, "charge_-2": {"direction": ["[1 0 -1]", null, "[1 1 0]"], "change_in_formation_energy_meV": [-148, 0, -150], "mean_distance_from_Cr_to_its_4_nearest_Ge_Å": [2.452, 2.459, 2.464]}, "(0/-1)_above_the_valence_band_eV": [0.294, 0.388, 0.279], "(-1/-2)_above_the_valence_band_eV": [0.686, 0.747, 0.72], "notes": ["At -1%, 0 and +1%, (-1/-2) lies in the conduction band, so the charge -2 isn't stable in the gap there, though the supercell holds it."]}}, "run_times": ["HSE06 relaxation and search for lower states of the perfect supercell, in the DFT code (256 atoms): 84 s on one H200.", "HSE06 relaxation and search for lower states, in the DFT code, 4 runs (256 atoms): 110 to 229 s each on one H100.", "HSE06 relaxations and searches for lower states under strain of the perfect supercell, in the DFT code, 6 runs (256 atoms): 146 to 286 s each on one H200.", "HSE06 relaxations and searches for lower states under strain, in the DFT code, 3 runs (256 atoms): 752 to 888 s each on one H100.", "DD-r²SCAN relaxation and search for lower states of the perfect supercell, in the DFT code (256 atoms): 132 s on one H200.", "DD-r²SCAN relaxation and search for lower states, in the DFT code, 3 runs (256 atoms): 172 to 180 s each on one H100.", "r²SCAN relaxation and search for lower states of the perfect supercell, in the DFT code (256 atoms): 295 s on 32 vCPUs (AMD EPYC).", "r²SCAN relaxation and search for lower states, in the DFT code, 3 runs (256 atoms): 826 to 1,065 s each on 32 vCPUs (Intel Xeon)."]}